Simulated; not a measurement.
{"subject": "a clean grain boundary", "material": "RhAl (CsCl type)", "boundary": "Σ11 (113)[1-10] symmetric tilt boundary", "method": "Plane-wave PAW DFT in our DFT code, at 0 K, without vibrations or spin–orbit coupling. The cell is a periodic bicrystal of 56 atoms, with two equivalent boundaries about 13 Å apart. r²SCAN relaxed its atoms (to 0.01 eV/Å, from a shaken start in place of the program's test for saddles) and its third vector, with the other two held at r²SCAN's bulk lattice. The boundary's energy is the bicrystal's excess over the perfect crystal, on the same k-points in the plane. The work of separation is the energy to part one boundary into two faces in the same repeat, so it has no plastic work and no larger reconstruction. The faces are as the cut leaves them, and may keep part of the boundary. r²SCAN relaxed the faces on a coarser mesh, and their energy is on the bicrystal's. The values in PBEsol and RPBE are single points on r²SCAN's structures, scaled evenly to each method's own bulk volume. The bicrystal's mesh has 120 k-points, a Gaussian smearing of 0.15 eV is extrapolated to none, and the smooth cutoff's middle is 450 eV in r²SCAN, 450 eV in PBEsol and 450 eV in RPBE. The search for lower electronic states was on for these energies.", "search": "Potentials only proposed the structures. 613 trials, many with annealing, varied the grains' slide and the boundary's number of atoms, in repeats of up to 2 coincidence cells, at the crystal's own composition. Most ran on the learned potential NEP89, and the learned potential PET-MAD ranked the best. The first two searches, which were independent, ended on the same energy. r²SCAN relaxed 3 candidates, and this is the lowest that ended soundly, or the simplest within 0.003 J/m² plus 0.7% of it. The cut is the weakest that the potential found among 36 flat and wavy ones.", "lab_check": "Our energies of conducting compounds' boundaries have no lab check, as we found no usable measurement.", "our_tests": "These are of samples from all our crystals. Of 62 boundaries searched again, about three times as long and from other seeds, 4 fell by 3 to 5% in energy and no other by over 1%. In 30, grains 1.7 times as thick changed the energy by 1.3% on average (at most 6.5%), and the excess volume by 0.03 Å (10% of its mean). Relaxing 13 again, with no symmetry and the program's own tolerances and test for saddles, left 12 within 0.5%, while one grain of the other transformed. On six, VASP's r²SCAN was within 3% of our DFT code's in the work of separation, and in the energy within 4%, or 0.003 J/m² for a twin of 0.02.", "doubts": ["Its work of separation is an upper bound, as a larger repeat or a further search may find a weaker cut."], "geometry": {"relation": "The upper grain is the lower one turned by 180° about the boundary's normal.", "disorientation_deg": 50.5, "lower_grain's_directions": {"x": "[1-10]", "y": "[33-2]"}, "r²SCAN_lattice_constants_A": [2.979, 2.979, 2.979], "in_series": ["symmetric tilt about [1-10], at 50.5° (the tilt angle, which is 0° on (001))", "symmetric tilt about [11-2], at 63.0° (the tilt angle, which is 0° on (1-10))", "the misorientation of the (113) twin, on other planes through [1-10], at 0.0° (the plane's inclination to (113))"]}, "boundary_energy_J_m2": {"r²SCAN": 1.49, "PBEsol": 1.437, "RPBE": 1.27}, "work_of_separation_J_m2": {"r²SCAN": 3.4, "PBEsol": 3.64, "RPBE": 2.78}, "agreement": "The methods agree on the sign of the boundary's energy, and span 15% of r²SCAN's value. The methods agree on the sign of the work of separation, and span 25% of r²SCAN's value.", "r²SCAN_form": {"about": "A bond joins unlike atoms within 3.22 Å, so any between like atoms go uncounted. An atom is disturbed if its nearest shells, of twelve or more atoms, lie, as a root mean square, over a tenth of the shortest bond from their places in either grain. A hole's radius is the distance from its middle to the nearest nucleus. Counts are for one boundary.", "excess_volume_A3_per_A2": 0.4, "repeat_in_coincidence_cells": 1, "repeat's_area_A2": 29.4, "the_boundary's_plane_is": "a mirror", "disturbed_atoms_per_nm2": 30.6, "net_bonds_missing_per_nm2": 6.8, "bonds_cut_in_separation_per_nm2": 34.0, "shortest_distances_A": {"bicrystal": {"Al–Al": 2.79, "Al–Rh": 2.42, "Rh–Rh": 2.59}, "bulk": {"Al–Al": 2.98, "Al–Rh": 2.58, "Rh–Rh": 2.98}}, "roomiest_hole's_radius_A": {"bicrystal": 2.13, "bulk": 1.67}}, "r²SCAN_sites": {"about": "The 9 most disturbed of the boundary's unlike sites, and then the bulk's.", "columns": ["element", "height_over_the_boundary_A", "in_each_repeat", "bonds", "shortest_bond_A", "mean_bond_A", "voronoi_volume_A3", "bader_charge_e"], "rows": [["Al", 0.0, 1, 7, 2.42, 2.5, 12.8, 2.02], ["Rh", 0.0, 1, 8, 2.5, 2.63, 14.4, -2.37], ["Al", 0.0, 1, 9, 2.59, 2.92, 17.4, 1.64], ["Rh", 1.3, 2, 7, 2.43, 2.56, 13.3, -2.08], ["Al", 1.42, 2, 7, 2.56, 2.61, 14.7, 1.94], ["Rh", 2.03, 2, 8, 2.42, 2.66, 14.1, -2.02], ["Al", 3.36, 2, 8, 2.43, 2.56, 13.2, 2.13], ["Rh", 2.79, 2, 8, 2.53, 2.65, 14.0, -1.85], ["Al", 2.46, 2, 8, 2.51, 2.59, 13.2, 2.12], ["Rh", "bulk", null, 8, 2.58, 2.58, 13.2, -2.15], ["Al", "bulk", null, 8, 2.58, 2.58, 13.2, 2.15]]}, "r²SCAN_other_forms": [{"repeat_in_coincidence_cells": 1, "boundary_energy_J_m2": 1.612, "excess_volume_A3_per_A2": 0.45}, {"repeat_in_coincidence_cells": 2, "boundary_energy_J_m2": 1.781, "excess_volume_A3_per_A2": 0.5}], "r²SCAN_structure": {"about": "The relaxed bicrystal, in Cartesian Å. One boundary lies at z = 12.97, and the other at about 0.", "cell": [[4.212, 0.0, 0.0], [2.106, 6.985, 0.0], [0.0, 0.0, 25.942]], "atoms": ["Al 1.05 1.62 0.00", "Al 5.27 6.71 0.00", "Rh 5.27 4.21 0.00", "Rh 3.16 6.10 1.30", "Al 3.16 3.53 1.42", "Rh 3.16 1.04 2.03", "Al 5.27 5.39 2.46", "Rh 1.05 2.89 2.79", "Al 1.05 0.39 3.36", "Rh 3.16 4.77 3.82", "Al 3.16 2.27 4.21", "Rh 5.27 6.68 4.73", "Al 5.27 4.12 5.10", "Rh 1.05 1.61 5.57", "Al 3.16 6.03 6.04", "Rh 3.16 3.49 6.49", "Al 3.16 0.96 6.93", "Rh 5.27 5.38 7.40", "Al 1.05 2.87 7.87", "Rh 1.05 0.31 8.24", "Al 3.16 4.72 8.76", "Rh 3.16 2.21 9.15", "Al 5.27 6.60 9.61", "Rh 5.27 4.10 10.18", "Al 1.05 1.59 10.51", "Rh 3.16 5.95 10.94", "Al 3.16 3.46 11.55", "Rh 3.16 0.89 11.68", "Al 5.27 5.36 12.97", "Al 1.05 0.28 12.97", "Rh 1.05 2.78 12.97", "Rh 3.16 0.89 14.27", "Al 3.16 3.46 14.39", "Rh 3.16 5.95 15.00", "Al 1.05 1.59 15.43", "Rh 5.27 4.10 15.77", "Al 5.27 6.60 16.33", "Rh 3.16 2.21 16.80", "Al 3.16 4.72 17.19", "Rh 1.05 0.31 17.70", "Al 1.05 2.87 18.08", "Rh 5.27 5.38 18.54", "Al 3.16 0.96 19.01", "Rh 3.16 3.49 19.46", "Al 3.16 6.03 19.90", "Rh 1.05 1.61 20.37", "Al 5.27 4.12 20.84", "Rh 5.27 6.68 21.21", "Al 3.16 2.27 21.73", "Rh 3.16 4.77 22.12", "Al 1.05 0.39 22.58", "Rh 1.05 2.89 23.15", "Al 5.27 5.39 23.48", "Rh 3.16 1.04 23.91", "Al 3.16 3.53 24.52", "Rh 3.16 6.10 24.65"]}, "run_times": ["search for the boundary's low forms, on the learned potential NEP89 (in LAMMPS) and the learned potential PET-MAD, 2 runs: 298 to 409 s each on 16 vCPUs (AMD EPYC).", "r²SCAN relaxation of the bulk, in our DFT code (2 atoms): 17 s on 16 vCPUs (AMD EPYC).", "r²SCAN relaxation of one form of the boundary, with single points of it and of the perfect crystal, in our DFT code, 3 runs (56 to 108 atoms): 62 to 294 s each on 16 vCPUs (AMD EPYC).", "r²SCAN single points of the bicrystal and the perfect crystal, in our DFT code, 2 runs (56 atoms): 223 to 236 s each on 16 vCPUs (AMD EPYC).", "search for the weakest cut, on the learned potential PET-MAD (56 atoms): 46 s on 16 vCPUs (AMD EPYC).", "r²SCAN relaxation and single point of the cleaved cell, in our DFT code (56 atoms): 433 s on 16 vCPUs (AMD EPYC).", "PBEsol relaxation of the bulk, in our DFT code (2 atoms): 13 s on 16 vCPUs (AMD EPYC).", "PBEsol single points of the bicrystal and the perfect crystal, in our DFT code (56 atoms): 105 s on 16 vCPUs (AMD EPYC).", "PBEsol single point of the cleaved cell, in our DFT code (56 atoms): 143 s on 16 vCPUs (AMD EPYC).", "RPBE relaxation of the bulk, in our DFT code (2 atoms): 14 s on 16 vCPUs (AMD EPYC).", "RPBE single points of the bicrystal and the perfect crystal, in our DFT code (56 atoms): 110 s on 16 vCPUs (AMD EPYC).", "RPBE single point of the cleaved cell, in our DFT code (56 atoms): 132 s on 16 vCPUs (AMD EPYC).", "r²SCAN single points of the bicrystal and the perfect crystal, in our DFT code (108 atoms): 558 s on 32 vCPUs (AMD EPYC)."]}